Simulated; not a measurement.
{"material": "P4/nmm Ba₂OTe(001) on R3m GeTe(11-20)", "family": "junctions of semiconductors and insulators", "design": {"substrate": "GeTe", "film": "Ba2OTe", "fit": 1}, "method": "One abrupt interface between two stoichiometric slabs in vacuum, at 0 K, with the film strained to the substrate. Indices are on the axes of each space group's standard setting. Each crystal was relaxed beforehand in r²SCAN+rVV10 in VASP. The learned potential PET-MAD ranked its faces and endings, and with D3 chose the arrangement, and but for magnetic metals and some other magnets set the film's thinning and inner displacements and each slab's far face, which DFT holds as they are. r²SCAN+rVV10 in our DFT code (PAW, 480 eV, dipole correction) relaxed up to 6 Å on each side of the interface, and the same atoms of each slab alone, for up to three pairs of endings. The values are those of the pair with the highest work of separation less the cost of its two cuts, which is the potential's less what the bare slabs gain in DFT. Band edges are those of the unstrained bulk crystals in HSE06, plus any spin–orbit shift, lined up by the atoms' potentials in each slab's middle, and followed to the interface along any field there. The spin–orbit shifts of GeTe are HSE06's own, on that build. They're how far the whole zone's edges move, against the mean potential, when the coupling is turned on. The spin–orbit shifts of Ba₂OTe are from r²SCAN in VASP.", "check_against_measurements": {"summary": "The valence offsets were compared with published measurements on 103 pairs, whatever face was measured, and the conduction offsets on 40, many of them derived from measured gaps. They were 0.91 and 0.93 eV off (root mean square). Half of the valence offsets were within 0.38 eV, but 19 missed by over 1 eV, and the worst by 3.9 eV. Sorted afterwards, those with a face that is said to be made neutral by a partly filled plane, or with a warning of a field, did no better than predicting no change, and those with a gap of over 6 eV were about 1.2 eV off. The work and the dipole are unchecked. About a fifth of the library was added after this comparison: most of its magnets, ordered alloys and semimetals, every crystal of over 24 atoms, and those with Pr, Nd or a noble gas.", "properties": {"valence offset": {"bar": "missed, with a mean error in a change of 0.92 eV, against a bar of 0.35 and 1.76 for predicting no change", "least_change_taken_as_resolved": "0.95 eV"}, "conduction offset": {"bar": "missed, with a mean error in a change of 0.70 eV, against a bar of 0.35 and 1.42 for predicting no change", "least_change_taken_as_resolved": "0.95 eV"}}}, "known_limit": "Our DFT code often warns that a k-mesh, which is shifted off Γ, lacks the crystal's symmetry. For 107 bulk crystals with that warning, the HSE06 gaps were within 0.1 eV of VASP's. Its effect on the slabs is untested.", "warnings": ["Nothing tests how far the two crystals would react in time, or whether this interface could be grown. Other faces, endings or oxygen contents can give very different values."], "caution": "Some of these results are doubtful; see the notes after them.", "substrate": {"formula": "GeTe", "space_group": "R3m", "lattice_lengths_A": [4.177, 4.177, 10.751], "face": "(11-20)", "cells_in_the_ending": 1, "outer_planes_before_relaxing": "GeTe, GeTe at 2.1 Å", "on_the_relaxed_bare_face": "each element's outermost atom lies at a depth of 0.0 Å for Te and 0.2 Å for Ge", "hse06_gap_eV": 0.6, "r2scan_rvv10_gap_without_spin_orbit_coupling_eV": 0.55, "spin_orbit_coupling_included": true, "bare_ionisation_energy_eV": 4.66, "bare_electron_affinity_eV": 4.06}, "film": {"formula": "Ba2OTe", "space_group": "P4/nmm", "lattice_lengths_A": [5.042, 5.042, 9.982], "face": "(001)", "cells_in_the_ending": 1, "outer_planes_before_relaxing": "Ba, Te at 0.4 Å, O at 2.4 Å", "on_the_relaxed_bare_face": "each element's outermost atom lies at a depth of 0.0 Å for Ba, 0.3 Å for Te and 2.4 Å for O", "note": "The lattice lengths are the unstrained crystal's, and the bare levels the strained film's.", "hse06_gap_eV": 2.42, "r2scan_rvv10_gap_without_spin_orbit_coupling_eV": 2.1, "spin_orbit_coupling_included": true, "bare_ionisation_energy_eV": 4.44, "bare_electron_affinity_eV": 2.03}, "fit": "6 cells of Ba₂OTe(001) on 6 of GeTe(11-20), with [110] along [1-100], in 155.6 Å² and 228 atoms; the film is strained by +1.5% and +0.5% in the plane and −0.2% along its normal", "values": {"valence_offset_eV": -0.83, "conduction_offset_eV": 0.99, "work_of_separation_J_per_m2": 0.4, "shortest_distance_across_A": 3.0, "interface_dipole_eV": -1.04, "alignment": "straddling (type I), with the lower conduction edge in GeTe and the higher valence edge in GeTe"}, "standard_errors": {}, "definitions": {"valence_offset_eV": "The film's valence edge less the substrate's.", "conduction_offset_eV": "The film's conduction edge less the substrate's.", "work_of_separation_J_per_m2": "The energy to part the interface into two relaxed slabs, with the film still strained.", "shortest_distance_across_A": "The shortest distance between an atom of the substrate and one of the film.", "interface_dipole_eV": "How far joining raises the film's levels against the substrate's, from where a common vacuum level puts them."}, "search": ["the learned potential PET-MAD, with D3's dispersion, relaxed 32 placings, and has a work of separation of 0.41 J/m² for this one", "GeTe ends, before relaxing and in one cell of its face, in GeTe, GeTe at 2.1 Å", "Ba₂OTe ends, before relaxing and in one cell of its face, in Ba, Te at 0.4 Å, O at 2.4 Å"], "other_endings": [], "bonding": "shortest distance across 3.00 Å (Te–Ge, the film's atom first); contacts within 1.17 times their covalent radii and 0.7 Å of both atoms' shortest: Te–Ge 0.6 per nm² at 3.00 Å, Ba–Ge 1.9 per nm² at 3.49–3.72 Å, Ba–Te 4.5 per nm² at 3.57–3.88 Å", "structure": {"cell_A": [[-4.039, 6.002, 0.0], [-17.84, -12.004, 0.0], [0.0, 0.0, 53.76]], "symbols": "Ge Te Ge Te Ge Te Ge Te Ge Te Ge Te Ge Te Ge Te Ge Te Ge Te Ge Te Ge Te Ge Te Ge Te Ge Te Ge Te Ge Te Ge Te Ge Te Ge Te Ge Te Ge Te Ge Te Ge Te Ge Te Ge Te Ge Te Ge Te Ge Te Ge Te Ge Te Ge Te Ge Te Ge Te Ge Te Ge Te Ge Te Ge Te Ge Te Ge Te Ge Te Ge Te Ge Te Ge Te Ge Te Ge Te Ge Te Ge Te Ge Te Ge Te Ge Te Ge Te Ge Te Ge Te Ge Te Ge Te Ge Te Ge Te Ge Te Ge Te Ge Te Ge Te Ge Te Ge Te Ge Te Ge Te Ba Te O Ba Ba O Te Ba Ba Te O Ba Ba O Te Ba Ba Te O Ba Ba O Te Ba Ba Te O Ba Ba O Te Ba Ba Te O Ba Ba O Te Ba Ba Te O Ba Ba O Te Ba Ba Te O Ba Ba O Te Ba Ba Te O Ba Ba O Te Ba Ba Te O Ba Ba O Te Ba Ba Te O Ba Ba O Te Ba Ba Te O Ba Ba O Te Ba Ba Te O Ba Ba O Te Ba", "substrate_atoms": 132, "positions_from_the_learned_potential_A": [[-9.22, -5.93, 6.9], [-13.45, -3.24, 6.63], [-15.48, -3.07, 8.51], [-11.44, -6.22, 8.7], [-9.01, -5.92, 10.97], [-13.42, -3.21, 10.9], [-15.28, -3.01, 12.96], [-11.39, -6.21, 12.96], [-12.98, -0.01, 15.05], [-13.41, -3.21, 15.05], [-15.28, -3.01, 17.14], [-11.39, -6.21, 17.14], [-12.98, -0.01, 19.22], [-13.41, -3.21, 19.22], [-15.28, -3.01, 21.31], [-11.39, -6.21, 21.31], [-9.03, -5.99, 23.45], [-13.4, -3.19, 23.39], [-15.51, -2.97, 25.6], [-11.48, -6.19, 25.67], [-9.21, -5.96, 27.74], [-13.58, -3.17, 27.64], [-8.94, 0.07, 6.9], [-9.13, -3.24, 6.63], [-11.16, -3.07, 8.51], [-11.16, -0.22, 8.7], [-8.73, 0.08, 10.97], [-9.1, -3.21, 10.9], [-10.96, -3.01, 12.96], [-11.11, -0.21, 12.96], [-8.66, -0.01, 15.05], [-9.09, -3.21, 15.05], [-10.96, -3.01, 17.14], [-11.11, -0.21, 17.14], [-8.66, -0.01, 19.22], [-9.09, -3.21, 19.22], [-10.96, -3.01, 21.31], [-11.11, -0.21, 21.31], [-8.8, 0.02, 23.3], [-9.13, -3.22, 23.44], [-11.05, -3.09, 25.63], [-11.1, -0.24, 25.66], [-8.8, -0.02, 27.44], [-9.09, -3.27, 27.61], [-4.62, 0.07, 6.9], [-8.85, 2.76, 6.63], [-6.84, -3.07, 8.51], [-6.84, -0.22, 8.7], [-4.41, 0.08, 10.97], [-4.78, -3.21, 10.9], [-6.64, -3.01, 12.96], [-6.79, -0.21, 12.96], [-4.34, -0.01, 15.05], [-8.81, 2.79, 15.05], [-6.64, -3.01, 17.14], [-6.79, -0.21, 17.14], [-4.34, -0.01, 19.22], [-4.77, -3.21, 19.22], [-6.64, -3.01, 21.31], [-6.79, -0.21, 21.31], [-4.46, 0.04, 23.24], [-8.83, 2.78, 23.41], [-6.71, -3.15, 25.6], [-6.75, -0.25, 25.55], [-4.51, -0.04, 27.29], [-8.78, 2.74, 27.5], [-0.3, 0.07, 6.9], [-4.53, 2.76, 6.63], [-6.56, 2.94, 8.51], [-2.52, -0.22, 8.7], [-0.09, 0.08, 10.97], [-4.5, 2.79, 10.9], [-6.36, 2.99, 12.96], [-2.47, -0.21, 12.96], [-4.06, 5.99, 15.05], [-4.49, 2.79, 15.05], [-6.36, 2.99, 17.14], [-2.47, -0.21, 17.14], [-4.06, 5.99, 19.22], [-4.49, 2.79, 19.22], [-6.36, 2.99, 21.31], [-2.47, -0.21, 21.31], [-0.09, 0.06, 23.25], [-4.5, 2.78, 23.38], [-6.46, 2.86, 25.63], [-2.47, -0.26, 25.48], [-0.26, 0.03, 27.22], [-4.49, 2.73, 27.55], [-17.86, -5.93, 6.9], [-18.05, -9.24, 6.63], [-2.24, 2.94, 8.51], [-20.08, -6.22, 8.7], [-17.65, -5.92, 10.97], [-18.02, -9.21, 10.9], [-2.04, 2.99, 12.96], [-20.03, -6.21, 12.96], [-17.58, -6.01, 15.05], [-18.01, -9.21, 15.05], [-2.04, 2.99, 17.14], [-20.03, -6.21, 17.14], [-17.58, -6.01, 19.22], [-18.01, -9.21, 19.22], [-2.04, 2.99, 21.31], [-20.03, -6.21, 21.31], [-17.59, -5.93, 23.33], [-18.03, -9.21, 23.37], [-2.22, 2.92, 25.64], [-20.04, -6.24, 25.52], [-17.89, -5.82, 27.4], [-18.0, -9.28, 27.47], [-13.54, -5.93, 6.9], [-17.77, -3.24, 6.63], [-15.76, -9.07, 8.51], [-15.76, -6.22, 8.7], [-13.33, -5.92, 10.97], [-13.7, -9.21, 10.9], [-15.56, -9.02, 12.96], [-15.71, -6.21, 12.96], [-13.26, -6.01, 15.05], [-17.73, -3.21, 15.05], [-15.56, -9.02, 17.14], [-15.71, -6.21, 17.14], [-13.26, -6.01, 19.22], [-13.69, -9.21, 19.22], [-15.56, -9.02, 21.31], [-15.71, -6.21, 21.31], [-13.26, -5.94, 23.43], [-13.68, -9.2, 23.36], [-15.82, -8.98, 25.58], [-15.82, -6.18, 25.61], [-13.72, -5.8, 27.88], [-13.76, -9.16, 27.43], [-2.26, 2.68, 47.13], [-5.23, 0.68, 46.81], [-2.26, 2.68, 44.76], [-2.75, 0.17, 43.86], [-4.77, 3.17, 43.87], [-5.24, 0.67, 43.0], [-2.27, 2.67, 40.91], [-5.24, 0.67, 40.56], [-2.27, 2.67, 37.24], [-5.24, 0.67, 36.89], [-2.27, 2.67, 34.8], [-2.75, 0.18, 33.91], [-4.77, 3.18, 33.96], [-5.28, 0.72, 33.09], [-2.27, 2.62, 31.15], [-5.28, 0.77, 30.66], [-8.21, -1.32, 47.13], [-11.18, -3.32, 46.81], [-8.21, -1.32, 44.76], [-8.7, -3.83, 43.86], [-10.72, -0.83, 43.87], [-11.19, -3.33, 43.0], [-8.21, -1.33, 40.91], [-11.19, -3.33, 40.56], [-8.21, -1.33, 37.24], [-11.18, -3.33, 36.89], [-8.21, -1.33, 34.8], [-8.73, -3.75, 33.93], [-10.71, -0.75, 33.89], [-11.24, -3.31, 33.0], [-8.29, -1.13, 31.07], [-11.2, -3.22, 30.56], [-7.25, 3.68, 47.13], [-10.23, 1.68, 46.81], [-7.25, 3.68, 44.76], [-7.74, 1.17, 43.86], [-5.72, -1.83, 43.87], [-10.23, 1.67, 43.0], [-7.26, 3.67, 40.91], [-10.23, 1.67, 40.56], [-7.26, 3.67, 37.24], [-10.23, 1.67, 36.89], [-7.26, 3.67, 34.8], [-7.77, 1.23, 33.91], [-5.71, -1.76, 33.94], [-10.33, 1.75, 33.07], [-7.3, 3.75, 31.14], [-6.26, -4.13, 30.63], [-14.15, -5.33, 47.13], [-17.13, -7.33, 46.81], [-14.15, -5.32, 44.76], [-14.64, -7.83, 43.86], [-16.66, -4.83, 43.87], [-17.13, -7.33, 43.0], [-14.16, -5.33, 40.91], [-17.13, -7.33, 40.56], [-14.16, -5.33, 37.24], [-17.13, -7.33, 36.89], [-14.16, -5.33, 34.8], [-14.61, -7.89, 33.88], [-16.68, -4.89, 33.91], [-17.05, -7.38, 33.05], [-14.05, -5.54, 30.87], [-17.15, -7.52, 30.61], [-13.2, -0.32, 47.13], [-16.17, -2.32, 46.81], [-13.2, -0.32, 44.76], [-13.69, -2.83, 43.86], [-11.67, -5.83, 43.87], [-16.18, -2.33, 43.0], [-13.21, -0.33, 40.91], [-16.18, -2.33, 40.56], [-13.21, -0.33, 37.24], [-16.18, -2.33, 36.89], [-13.21, -0.33, 34.8], [-13.66, -2.86, 33.96], [-11.65, -5.86, 33.85], [-16.07, -2.39, 32.99], [-13.22, -0.22, 30.85], [-16.08, -2.52, 30.55], [-19.15, -4.33, 47.13], [-4.28, 5.68, 46.81], [-19.14, -4.32, 44.76], [-19.64, -6.83, 43.86], [-17.62, -9.83, 43.87], [-4.29, 5.68, 43.0], [-19.15, -4.33, 40.91], [-4.29, 5.68, 40.56], [-19.15, -4.33, 37.24], [-4.28, 5.68, 36.89], [-19.15, -4.33, 34.8], [-19.61, -6.88, 33.9], [-17.6, -9.88, 33.93], [-4.26, 5.65, 33.09], [-19.1, -4.48, 31.1], [-4.3, 5.59, 30.67]], "relaxed_positions_A": [[-9.22, -5.93, 6.9], [-13.45, -3.24, 6.63], [-15.48, -3.07, 8.51], [-11.44, -6.22, 8.7], [-9.01, -5.92, 10.97], [-13.42, -3.21, 10.9], [-15.28, -3.01, 12.96], [-11.39, -6.21, 12.96], [-12.98, -0.01, 15.05], [-13.41, -3.21, 15.05], [-15.28, -3.01, 17.14], [-11.39, -6.21, 17.14], [-12.98, -0.01, 19.22], [-13.41, -3.21, 19.22], [-15.28, -3.01, 21.31], [-11.39, -6.21, 21.31], [-9.01, -6.0, 23.43], [-13.41, -3.19, 23.38], [-15.52, -2.95, 25.57], [-11.5, -6.15, 25.65], [-9.23, -5.96, 27.63], [-13.62, -3.13, 27.59], [-8.94, 0.07, 6.9], [-9.13, -3.24, 6.63], [-11.16, -3.07, 8.51], [-11.16, -0.22, 8.7], [-8.73, 0.08, 10.97], [-9.1, -3.21, 10.9], [-10.96, -3.01, 12.96], [-11.11, -0.21, 12.96], [-8.66, -0.01, 15.05], [-9.09, -3.21, 15.05], [-10.96, -3.01, 17.14], [-11.11, -0.21, 17.14], [-8.66, -0.01, 19.22], [-9.09, -3.21, 19.22], [-10.96, -3.01, 21.31], [-11.11, -0.21, 21.31], [-8.78, 0.03, 23.3], [-9.1, -3.24, 23.42], [-11.02, -3.1, 25.58], [-11.1, -0.23, 25.63], [-8.83, -0.03, 27.43], [-9.11, -3.26, 27.56], [-4.62, 0.07, 6.9], [-8.85, 2.76, 6.63], [-6.84, -3.07, 8.51], [-6.84, -0.22, 8.7], [-4.41, 0.08, 10.97], [-4.78, -3.21, 10.9], [-6.64, -3.01, 12.96], [-6.79, -0.21, 12.96], [-4.34, -0.01, 15.05], [-8.81, 2.79, 15.05], [-6.64, -3.01, 17.14], [-6.79, -0.21, 17.14], [-4.34, -0.01, 19.22], [-4.77, -3.21, 19.22], [-6.64, -3.01, 21.31], [-6.79, -0.21, 21.31], [-4.46, 0.06, 23.23], [-8.81, 2.76, 23.38], [-6.69, -3.19, 25.59], [-6.75, -0.26, 25.55], [-4.52, 0.01, 27.26], [-8.76, 2.72, 27.49], [-0.3, 0.07, 6.9], [-4.53, 2.76, 6.63], [-6.56, 2.94, 8.51], [-2.52, -0.22, 8.7], [-0.09, 0.08, 10.97], [-4.5, 2.79, 10.9], [-6.36, 2.99, 12.96], [-2.47, -0.21, 12.96], [-4.06, 5.99, 15.05], [-4.49, 2.79, 15.05], [-6.36, 2.99, 17.14], [-2.47, -0.21, 17.14], [-4.06, 5.99, 19.22], [-4.49, 2.79, 19.22], [-6.36, 2.99, 21.31], [-2.47, -0.21, 21.31], [-0.11, 0.08, 23.23], [-4.49, 2.78, 23.36], [-6.47, 2.85, 25.61], [-2.49, -0.24, 25.44], [-0.31, 0.08, 27.2], [-4.5, 2.74, 27.52], [-17.86, -5.93, 6.9], [-18.05, -9.24, 6.63], [-2.24, 2.94, 8.51], [-20.08, -6.22, 8.7], [-17.65, -5.92, 10.97], [-18.02, -9.21, 10.9], [-2.04, 2.99, 12.96], [-20.03, -6.21, 12.96], [-17.58, -6.01, 15.05], [-18.01, -9.21, 15.05], [-2.04, 2.99, 17.14], [-20.03, -6.21, 17.14], [-17.58, -6.01, 19.22], [-18.01, -9.21, 19.22], [-2.04, 2.99, 21.31], [-20.03, -6.21, 21.31], [-17.63, -5.9, 23.3], [-18.03, -9.21, 23.35], [-2.25, 2.94, 25.6], [-20.09, -6.2, 25.49], [-17.98, -5.77, 27.41], [-18.05, -9.26, 27.45], [-13.54, -5.93, 6.9], [-17.77, -3.24, 6.63], [-15.76, -9.07, 8.51], [-15.76, -6.22, 8.7], [-13.33, -5.92, 10.97], [-13.7, -9.21, 10.9], [-15.56, -9.02, 12.96], [-15.71, -6.21, 12.96], [-13.26, -6.01, 15.05], [-17.73, -3.21, 15.05], [-15.56, -9.02, 17.14], [-15.71, -6.21, 17.14], [-13.26, -6.01, 19.22], [-13.69, -9.21, 19.22], [-15.56, -9.02, 21.31], [-15.71, -6.21, 21.31], [-13.27, -5.93, 23.4], [-13.7, -9.18, 23.34], [-15.86, -8.96, 25.57], [-15.9, -6.15, 25.62], [-13.75, -5.77, 27.81], [-13.82, -9.12, 27.39], [-2.26, 2.68, 47.1], [-5.24, 0.68, 46.79], [-2.26, 2.68, 44.73], [-2.75, 0.17, 43.84], [-4.77, 3.18, 43.84], [-5.24, 0.68, 42.97], [-2.27, 2.68, 40.88], [-5.24, 0.68, 40.54], [-2.27, 2.68, 37.21], [-5.24, 0.68, 36.86], [-2.27, 2.68, 34.78], [-2.75, 0.19, 33.88], [-4.77, 3.19, 33.94], [-5.3, 0.72, 33.06], [-2.26, 2.63, 31.1], [-5.28, 0.79, 30.65], [-8.21, -1.32, 47.1], [-11.18, -3.32, 46.79], [-8.21, -1.32, 44.73], [-8.7, -3.83, 43.84], [-10.72, -0.83, 43.84], [-11.19, -3.33, 42.97], [-8.22, -1.32, 40.88], [-11.19, -3.33, 40.54], [-8.22, -1.33, 37.21], [-11.19, -3.33, 36.86], [-8.22, -1.33, 34.78], [-8.74, -3.76, 33.91], [-10.71, -0.75, 33.86], [-11.24, -3.31, 32.95], [-8.31, -1.09, 30.94], [-11.21, -3.21, 30.51], [-7.26, 3.68, 47.1], [-10.23, 1.68, 46.79], [-7.25, 3.68, 44.73], [-7.74, 1.17, 43.84], [-5.73, -1.83, 43.84], [-10.24, 1.68, 42.97], [-7.26, 3.68, 40.88], [-10.24, 1.68, 40.54], [-7.26, 3.68, 37.21], [-10.23, 1.68, 36.86], [-7.26, 3.68, 34.78], [-7.78, 1.24, 33.87], [-5.72, -1.76, 33.91], [-10.36, 1.75, 33.02], [-7.31, 3.79, 31.07], [-6.29, -4.11, 30.59], [-14.16, -5.32, 47.1], [-17.13, -7.32, 46.79], [-14.15, -5.32, 44.73], [-14.65, -7.83, 43.84], [-16.67, -4.83, 43.84], [-17.14, -7.33, 42.97], [-14.16, -5.33, 40.88], [-17.14, -7.33, 40.54], [-14.16, -5.33, 37.21], [-17.13, -7.33, 36.86], [-14.16, -5.33, 34.78], [-14.59, -7.9, 33.86], [-16.67, -4.9, 33.88], [-17.02, -7.39, 33.0], [-14.07, -5.54, 30.78], [-17.13, -7.53, 30.58], [-13.2, -0.32, 47.1], [-16.18, -2.32, 46.79], [-13.2, -0.32, 44.73], [-13.69, -2.83, 43.84], [-11.67, -5.83, 43.84], [-16.18, -2.33, 42.97], [-13.21, -0.32, 40.88], [-16.18, -2.33, 40.54], [-13.21, -0.32, 37.21], [-16.18, -2.33, 36.86], [-13.21, -0.32, 34.78], [-13.66, -2.85, 33.94], [-11.66, -5.86, 33.83], [-16.07, -2.39, 32.94], [-13.23, -0.21, 30.74], [-16.09, -2.51, 30.51], [-19.15, -4.32, 47.1], [-4.28, 5.68, 46.79], [-19.15, -4.32, 44.73], [-19.64, -6.83, 43.84], [-17.62, -9.83, 43.84], [-4.29, 5.68, 42.97], [-19.15, -4.33, 40.88], [-4.29, 5.68, 40.54], [-19.15, -4.33, 37.21], [-4.29, 5.68, 36.86], [-19.16, -4.33, 34.78], [-19.61, -6.87, 33.87], [-17.61, -9.87, 33.91], [-4.26, 5.66, 33.06], [-19.09, -4.51, 31.02], [-4.29, 5.6, 30.65]], "largest_force_eV_per_A": 0.039}, "notes_on_the_results": {"warnings": ["The comparison with measurements had no search of the whole zone, and took every spin–orbit shift from r²SCAN, so it doesn't test how the edges of GeTe are found here."]}, "run_times": ["structure search with the learned potential PET-MAD and D3 (228 atoms): 309 s on 16 vCPUs (AMD EPYC).", "r²SCAN+rVV10 potentials and edges of a bulk crystal in our DFT code, 2 runs (2 to 8 atoms): 6 to 11 s each on 16 vCPUs (AMD EPYC).", "HSE06 band edges of a bulk crystal in our DFT code, 2 runs (2 to 8 atoms): 8 to 11 s each on 16 vCPUs (AMD EPYC).", "r²SCAN+rVV10 relaxation of a slab in our DFT code, 3 runs (96 to 228 atoms): 87 to 1,895 s each on 16 vCPUs (AMD EPYC).", "r²SCAN+rVV10 single point of a slab in our DFT code (228 atoms): 599 s on 60 vCPUs (Intel Xeon).", "r²SCAN+rVV10 single point of a slab in our DFT code, 2 runs (96 to 132 atoms): 157 to 243 s each on 16 vCPUs (AMD EPYC, Intel Xeon).", "HSE06 band edges of GeTe, at listed points and over the zone, in our DFT code (2 atoms): 11 s on 16 vCPUs (AMD EPYC).", "HSE06 band edges of GeTe over the zone, without and with spin–orbit coupling, each started from r²SCAN, in our DFT code (2 atoms): 110 s on 16 vCPUs (Intel Xeon).", "HSE06 band edges of Ba₂OTe, at listed points and over the zone, in our DFT code (8 atoms): 12 s on 16 vCPUs (Intel Xeon)."]}